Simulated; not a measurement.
{"series": "A film of a wurtzite-type crystal (0001), 8 cation planes thick, at the polar bulk's lattice, between Al(111) electrodes, polarised upwards, with one N moved from the film's outermost layer into the electrode at the bottom face", "what_changes": "the film", "about": "These values are gathered from the members' own records, and the series may have further members that aren't given here. A pair of members is compared in the methods that have both. The methods disagree on it if two put it in opposite orders, each by more than any stated margin, and it's otherwise too close to tell if one is within that margin. Signs are counted likewise. A percentage is null where the mean size is within the margin. Agreement between methods doesn't show that they're right.", "quantities": [{"quantity": "the energy to make the defect, in eV", "methods_and_checks": ["Each is a shorted, periodic stack at 0 K, relaxed in r²SCAN+rVV10 in VASP from one domain, with interfaces that the learned potential PET-MAD proposed. The other methods are single points on that structure. The electrodes are strained onto the film, by amounts and in cells that can differ between members. An alloy is one ordered arrangement. A stack with an electrode of pure Fe, Co or Ni has collinear spin, and any other has no spin, even if it's magnetic. A defect can trade electrons with the electrodes, and a charged one is then a sheet of charge, which can cost more than a dilute one would. These energies have no measured values to be checked against. Faces of nearly the same energy can have very different barriers, and the search can miss a lower one. Between HfO₂, Hf₀.₅Zr₀.₅O₂ and ZrO₂ on one electrode, beyond the usual shift between those films, 30% of the barriers differed by over 0.25 eV (14% of their mean), and the worst by 2.5 eV, which can reverse the change on switching. So such a difference may come from the face that was found, and not from the film or electrode."], "members": [{"member": "AlN", "note": "There is one in 58 Å², and the emptied site is -0.5 Å above the bottom cation plane and the atom is -4.9 Å above the bottom cation plane. Its cell has 58 Å², with an electrode strained by up to 3%. It has doubts on a distorted electrode.", "r²SCAN+rVV10": 1.85, "PBEsol": 1.53, "LDA": 1.65, "RPBE": 1.53}, {"member": "Al₀.₆₇Sc₀.₃₃N", "note": "There is one in 55 Å², and the emptied site is -0.6 Å above the bottom cation plane and the atom is -3.2 Å above the bottom cation plane. Its cell has 55 Å², with an electrode strained by up to 1%. It has doubts on a distorted electrode.", "r²SCAN+rVV10": 1.77, "PBEsol": 1.63, "LDA": 1.67, "RPBE": 1.55}], "agreement": {"margin": 0.05, "all methods": {"on_each_member's_sign": {"agree": 2, "disagree": 0}, "on_each_pair's_order": {"agree": 0, "disagree": 1}}, "PBEsol against r²SCAN+rVV10": {"on_each_member's_sign": {"agree": 2, "disagree": 0}, "on_each_pair's_order": {"agree": 0, "disagree": 1}, "mean_difference": -0.23, "mean_absolute_difference_as_percent_of_the_mean_size": 12.7, "mean_absolute_difference_in_changes_between_members_as_percent_of_their_mean_size": 225.0}, "LDA against r²SCAN+rVV10": {"on_each_member's_sign": {"agree": 2, "disagree": 0}, "on_each_pair's_order": {"agree": 0, "disagree": 0, "too_close_to_tell": 1}, "mean_difference": -0.15, "mean_absolute_difference_as_percent_of_the_mean_size": 8.3, "mean_absolute_difference_in_changes_between_members_as_percent_of_their_mean_size": 125.0}, "RPBE against r²SCAN+rVV10": {"on_each_member's_sign": {"agree": 2, "disagree": 0}, "on_each_pair's_order": {"agree": 0, "disagree": 0, "too_close_to_tell": 1}, "mean_difference": -0.27, "mean_absolute_difference_as_percent_of_the_mean_size": 14.9, "mean_absolute_difference_in_changes_between_members_as_percent_of_their_mean_size": 125.0}}}]}